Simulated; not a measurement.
{"formula": "HfPd6Au2", "space_group": "P4_2/mnm", "property": "plasma frequency and Fermi velocity", "method": {"name": "r²SCAN", "program": "The DFT code and BoltzTraP2 26.3.1", "known_error": "In our tests on 28 metals, its plasma frequencies missed the measured ones by 13% in the median and were mostly too high, most of all in the magnets Fe and FeSn, at 1.7 and 2.6 times the measured."}, "notes": ["BoltzTraP2 interpolated the bands from 1248 irreducible k-points. The sums over the Fermi surface are at 300 K, without spin–orbit coupling. The plasma frequency is Drude's, unscreened. All electrons are taken to have one mean free path λ, which isn't calculated. Correlations that make electrons heavier are left out."], "values": {"plasma_frequency_eV": 4.64, "rms_fermi_velocity_1e5_m_per_s": 6.08, "resistivity_times_mean_free_path_1e-16_ohm_m2": 14.9, "lowest_plasma_frequency_eV": 3.68, "highest_plasma_frequency_eV": 5.06, "resistivity_times_mean_free_path_along_best_axis_1e-16_ohm_m2": 13.1, "resistivity_times_mean_free_path_along_worst_axis_1e-16_ohm_m2": 20.6}, "structure": {"cell": {"a": 8.366, "c": 4.082}, "sites": [["Hf", "2a", 0, 0, 0], ["Pd", "4f", 0.3401, 0.3401, 0], ["Pd", "8i", 0.0045, 0.3305, 0], ["Au", "4g", 0.3273, 0.6727, 0]], "relaxed_in": "r²SCAN", "starting_structure": "a guess, made by putting other elements into another crystal's structure, and relaxing or resizing it with learned potentials"}, "ground_state": {"method": "r²SCAN", "program": "dft", "energy_above_hull_meV_per_atom": 0, "magnetic_order": "none"}, "notes_on_the_results": {"notes": ["The plasma frequency is 5.06 eV in the ab plane and 3.68 along c, with a root mean square of 4.64. On their own k-mesh, these sums have 0.35 states per eV and atom at the Fermi level.", "The resistivity times λ is 13.1 × 10⁻¹⁶ Ω m² in the ab plane and 20.6 along c, with a harmonic mean of 14.9."]}, "run_times": {"this_property": ["r²SCAN single point with band energies, 11 runs (18 atoms, 160 k-points): from 22 s (bands at 40 k-points) to 3.5 min (bands at 416 k-points) on 16 vCPUs (Intel Xeon), summing to 17 min.", "BoltzTraP2, band interpolation and Boltzmann transport, 5 runs (18 atoms, 10 bands): from 9 s (40 irreducible k-points) to 21 s (1,248 irreducible k-points) on 4 vCPUs (AMD EPYC), summing to 65 s.", "Together these used 4.6 vCPU-hours."]}}